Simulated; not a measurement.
{"series": "Clusters of 6 atoms on bare α-MoO₃(010)", "what_changes": "the metal", "about": "These values are gathered from the members' own records, and the series may have further members that aren't given here. A pair of members is compared in the methods that have both. The methods disagree on it if two put it in opposite orders, each by more than any stated margin, and it's otherwise too close to tell if one is within that margin. Signs are counted likewise. A percentage is null where the mean size is within the margin. Agreement between methods doesn't show that they're right.", "quantities": [{"quantity": "heaped less flat, for the whole cluster (positive if flat is lower), in eV", "methods_and_checks": ["Slab DFT in our DFT code, on the lowest flat and heaped clusters that a search with learned potentials and DFT found. Each semilocal method relaxed those, and any hybrid's or VASP's values are single points. A positive binding is a gain. One that breaks or much stretches a bond of the slab counts as reacted, and is used only where no other was found, or where most clusters react. A cluster is heaped if an atom sits on top of others, or stands over 1.2 Å above one and clearly further from the slab, so an upright one counts. Any other is called flat, and can be tilted, puckered or even three-dimensional. Either may be a saddle. This method missed our own marks against measurements. In r²SCAN+rVV10, dimers' binding on metals had a median error of 47% (0.09 eV; always guessing the measured median gives 34%), too strong in 6 of 14, with the right sign in 10 of 11 changes over 0.1 eV. Lone atoms' binding, nearly all on metals, had a median error of 26% (0.53 eV; always guessing the measured median gives 15%), too strong in 21 of 26, with the right sign in 48 of 62 changes over 0.1 eV. Whether the flat cluster of six is the lower gave the observed wetting in 50 of 59 pairs, and wrongly said 'wets' in 9 and 'does not wet' in 0, while guessing that metals alone are wetted gets 50. No nitride, silica or passivated face was among these. The search can miss a form's lowest cluster, and the slab, its mesh or a sheet's cell can be too small. A search of twice the effort from another seed, on 25 random pairs whose surface mostly stays intact, ended over 0.1 eV lower for 8 of 129 structures and as much higher for 1 (by at most 1.2 eV, or 11% of that one's binding against free atoms). It found 6 forms that the first hadn't, and missed 3. With a denser mesh (and a metal one layer thicker) or a wider sheet, the binding per atom of 12 clusters of four against free atoms moved by at most 0.09 eV (2%). Heaped less flat moved by at most 0.11 eV (10% of its mean size), but for one case whose new search missed the lowest heap, by 2.0 eV."], "members": [{"member": "Co", "note": "Its flat form's atoms differ in height by 2.4 Å, so that form isn't a level layer. Its own record lists doubts.", "r²SCAN+rVV10": 0.22, "PBEsol": -0.17, "rev-vdW-DF2": -0.17, "HSE06+D3(BJ)": 0.32}, {"member": "Cu", "note": "Its own record lists doubts.", "r²SCAN+rVV10": 0.2, "PBEsol": 0.16, "rev-vdW-DF2": 0.11, "HSE06+D3(BJ)": -0.1}, {"member": "Ir", "note": "Its flat form's atoms differ in height by 1.0 Å, so that form isn't a level layer. Its own record lists doubts.", "r²SCAN+rVV10": -0.09, "PBEsol": -0.01, "rev-vdW-DF2": -0.3, "HSE06+D3(BJ)": 0.1}, {"member": "Mo", "note": "Its heaped form reaches 1.3 Å deeper than the flat one, into the surface or a hollow of it, and so isn't a mound on top. In HSE06+D3(BJ) a structure is from another search. Its own record lists doubts.", "r²SCAN+rVV10": -0.59, "PBEsol": -0.58, "rev-vdW-DF2": -0.36, "HSE06+D3(BJ)": -0.91}, {"member": "Rh", "note": "Its heaped form reaches 2.3 Å deeper than the flat one, into the surface or a hollow of it, and so isn't a mound on top. Its own record lists doubts.", "r²SCAN+rVV10": 0.13, "PBEsol": 0.07, "rev-vdW-DF2": 0.29, "HSE06+D3(BJ)": -0.49}, {"member": "Ru", "note": "Its own record lists doubts.", "r²SCAN+rVV10": -0.34, "PBEsol": -0.35, "rev-vdW-DF2": -0.73, "HSE06+D3(BJ)": 0.21}, {"member": "W", "note": "Its flat form's atoms differ in height by 1.3 Å, so that form isn't a level layer. Its heaped form reaches 1.2 Å deeper than the flat one, into the surface or a hollow of it, and so isn't a mound on top. A reacted structure lies 3.7 eV lower in r²SCAN+rVV10. Its own record lists doubts.", "r²SCAN+rVV10": -1.65, "PBEsol": -1.66, "rev-vdW-DF2": -1.15, "HSE06+D3(BJ)": -2.98}], "agreement": {"margin": 0.05, "all methods": {"on_each_member's_sign": {"agree": 2, "disagree": 5}, "on_each_pair's_order": {"agree": 11, "disagree": 10}}, "PBEsol against r²SCAN+rVV10": {"on_each_member's_sign": {"agree": 5, "disagree": 1, "too_close_to_tell": 1}, "on_each_pair's_order": {"agree": 18, "disagree": 2, "too_close_to_tell": 1}, "mean_difference": -0.06, "mean_absolute_difference_as_percent_of_the_mean_size": 18.6, "mean_absolute_difference_in_changes_between_members_as_percent_of_their_mean_size": 20.6}, "rev-vdW-DF2 against r²SCAN+rVV10": {"on_each_member's_sign": {"agree": 6, "disagree": 1}, "on_each_pair's_order": {"agree": 17, "disagree": 3, "too_close_to_tell": 1}, "mean_difference": -0.0271, "mean_absolute_difference_as_percent_of_the_mean_size": 61.2, "mean_absolute_difference_in_changes_between_members_as_percent_of_their_mean_size": 55.9}, "HSE06+D3(BJ) against r²SCAN+rVV10": {"on_each_member's_sign": {"agree": 3, "disagree": 4}, "on_each_pair's_order": {"agree": 15, "disagree": 5, "too_close_to_tell": 1}, "mean_difference": -0.247, "mean_absolute_difference_as_percent_of_the_mean_size": 105.9, "mean_absolute_difference_in_changes_between_members_as_percent_of_their_mean_size": 100.3}}}, {"quantity": "binding per atom, against lone adatoms, in eV", "methods_and_checks": ["Slab DFT in our DFT code, on the lowest flat and heaped clusters that a search with learned potentials and DFT found. Each semilocal method relaxed those, and any hybrid's or VASP's values are single points. A positive binding is a gain. One that breaks or much stretches a bond of the slab counts as reacted, and is used only where no other was found, or where most clusters react. A cluster is heaped if an atom sits on top of others, or stands over 1.2 Å above one and clearly further from the slab, so an upright one counts. Any other is called flat, and can be tilted, puckered or even three-dimensional. Either may be a saddle. This method missed our own marks against measurements. In r²SCAN+rVV10, dimers' binding on metals had a median error of 47% (0.09 eV; always guessing the measured median gives 34%), too strong in 6 of 14, with the right sign in 10 of 11 changes over 0.1 eV. Lone atoms' binding, nearly all on metals, had a median error of 26% (0.53 eV; always guessing the measured median gives 15%), too strong in 21 of 26, with the right sign in 48 of 62 changes over 0.1 eV. Whether the flat cluster of six is the lower gave the observed wetting in 50 of 59 pairs, and wrongly said 'wets' in 9 and 'does not wet' in 0, while guessing that metals alone are wetted gets 50. No nitride, silica or passivated face was among these. The search can miss a form's lowest cluster, and the slab, its mesh or a sheet's cell can be too small. A search of twice the effort from another seed, on 25 random pairs whose surface mostly stays intact, ended over 0.1 eV lower for 8 of 129 structures and as much higher for 1 (by at most 1.2 eV, or 11% of that one's binding against free atoms). It found 6 forms that the first hadn't, and missed 3. With a denser mesh (and a metal one layer thicker) or a wider sheet, the binding per atom of 12 clusters of four against free atoms moved by at most 0.09 eV (2%). Heaped less flat moved by at most 0.11 eV (10% of its mean size), but for one case whose new search missed the lowest heap, by 2.0 eV."], "members": [{"member": "Co", "note": "In r²SCAN+rVV10 the lone adatom has sunk into the surface, while 5 of the 6 atoms of the cluster that the energies use lie over 1.5 Å higher. So its bindings against lone adatoms include the cost of bringing those up, and don't say how atoms bind when they meet on top of the surface. Its flat form's atoms differ in height by 2.4 Å, so that form isn't a level layer. Its own record lists doubts.", "r²SCAN+rVV10": -0.69, "PBEsol": -0.58, "rev-vdW-DF2": -0.56, "HSE06+D3(BJ)": -0.72}, {"member": "Cu", "note": "Its own record lists doubts.", "r²SCAN+rVV10": 0.11, "PBEsol": 0.09, "rev-vdW-DF2": 0.02, "HSE06+D3(BJ)": 0.17}, {"member": "Ir", "note": "Its flat form's atoms differ in height by 1.0 Å, so that form isn't a level layer. Its own record lists doubts.", "r²SCAN+rVV10": 0.75, "PBEsol": 0.8, "rev-vdW-DF2": 0.8, "HSE06+D3(BJ)": 0.54}, {"member": "Mo", "note": "Its heaped form reaches 1.3 Å deeper than the flat one, into the surface or a hollow of it, and so isn't a mound on top. In HSE06+D3(BJ) a structure is from another search. Its own record lists doubts.", "r²SCAN+rVV10": 0.03, "PBEsol": 0.24, "rev-vdW-DF2": 0.23, "HSE06+D3(BJ)": 0.02}, {"member": "Rh", "note": "Its heaped form reaches 2.3 Å deeper than the flat one, into the surface or a hollow of it, and so isn't a mound on top. Its own record lists doubts.", "r²SCAN+rVV10": 0.38, "PBEsol": 0.53, "rev-vdW-DF2": 0.48, "HSE06+D3(BJ)": 0.25}, {"member": "Ru", "note": "Its own record lists doubts.", "r²SCAN+rVV10": 0.76, "PBEsol": 0.89, "rev-vdW-DF2": 0.95, "HSE06+D3(BJ)": 0.5}, {"member": "W", "note": "Its flat form's atoms differ in height by 1.3 Å, so that form isn't a level layer. Its heaped form reaches 1.2 Å deeper than the flat one, into the surface or a hollow of it, and so isn't a mound on top. A reacted structure lies 3.7 eV lower in r²SCAN+rVV10. Its own record lists doubts.", "r²SCAN+rVV10": -0.54, "HSE06+D3(BJ)": -0.71}], "agreement": {"margin": 0.04, "all methods": {"on_each_member's_sign": {"agree": 5, "disagree": 0, "too_close_to_tell": 2}, "on_each_pair's_order": {"agree": 18, "disagree": 1, "too_close_to_tell": 2}}, "HSE06+D3(BJ) against r²SCAN+rVV10": {"on_each_member's_sign": {"agree": 6, "disagree": 0, "too_close_to_tell": 1}, "on_each_pair's_order": {"agree": 19, "disagree": 0, "too_close_to_tell": 2}, "mean_difference": -0.107, "mean_absolute_difference_as_percent_of_the_mean_size": 26.7, "mean_absolute_difference_in_changes_between_members_as_percent_of_their_mean_size": 20.6}, "PBEsol against r²SCAN+rVV10": {"on_each_member's_sign": {"agree": 5, "disagree": 0, "too_close_to_tell": 1}, "on_each_pair's_order": {"agree": 13, "disagree": 1, "too_close_to_tell": 1}, "mean_difference": 0.105, "mean_absolute_difference_as_percent_of_the_mean_size": 24.6, "mean_absolute_difference_in_changes_between_members_as_percent_of_their_mean_size": 15.2}, "rev-vdW-DF2 against r²SCAN+rVV10": {"on_each_member's_sign": {"agree": 4, "disagree": 0, "too_close_to_tell": 2}, "on_each_pair's_order": {"agree": 13, "disagree": 1, "too_close_to_tell": 1}, "mean_difference": 0.0967, "mean_absolute_difference_as_percent_of_the_mean_size": 27.9, "mean_absolute_difference_in_changes_between_members_as_percent_of_their_mean_size": 19.6}}}, {"quantity": "energy per atom over the bulk metal, in eV", "methods_and_checks": ["Slab DFT in our DFT code, on the lowest flat and heaped clusters that a search with learned potentials and DFT found. Each semilocal method relaxed those, and any hybrid's or VASP's values are single points. A positive binding is a gain. One that breaks or much stretches a bond of the slab counts as reacted, and is used only where no other was found, or where most clusters react. A cluster is heaped if an atom sits on top of others, or stands over 1.2 Å above one and clearly further from the slab, so an upright one counts. Any other is called flat, and can be tilted, puckered or even three-dimensional. Either may be a saddle. This method missed our own marks against measurements. In r²SCAN+rVV10, dimers' binding on metals had a median error of 47% (0.09 eV; always guessing the measured median gives 34%), too strong in 6 of 14, with the right sign in 10 of 11 changes over 0.1 eV. Lone atoms' binding, nearly all on metals, had a median error of 26% (0.53 eV; always guessing the measured median gives 15%), too strong in 21 of 26, with the right sign in 48 of 62 changes over 0.1 eV. Whether the flat cluster of six is the lower gave the observed wetting in 50 of 59 pairs, and wrongly said 'wets' in 9 and 'does not wet' in 0, while guessing that metals alone are wetted gets 50. No nitride, silica or passivated face was among these. The search can miss a form's lowest cluster, and the slab, its mesh or a sheet's cell can be too small. A search of twice the effort from another seed, on 25 random pairs whose surface mostly stays intact, ended over 0.1 eV lower for 8 of 129 structures and as much higher for 1 (by at most 1.2 eV, or 11% of that one's binding against free atoms). It found 6 forms that the first hadn't, and missed 3. With a denser mesh (and a metal one layer thicker) or a wider sheet, the binding per atom of 12 clusters of four against free atoms moved by at most 0.09 eV (2%). Heaped less flat moved by at most 0.11 eV (10% of its mean size), but for one case whose new search missed the lowest heap, by 2.0 eV."], "members": [{"member": "Co", "note": "Its flat form's atoms differ in height by 2.4 Å, so that form isn't a level layer. Its own record lists doubts.", "r²SCAN+rVV10": 1.1, "PBEsol": 1.26, "rev-vdW-DF2": 1.24}, {"member": "Cu", "note": "Its own record lists doubts.", "r²SCAN+rVV10": 1.0, "PBEsol": 0.99, "rev-vdW-DF2": 0.87}, {"member": "Ir", "note": "Its flat form's atoms differ in height by 1.0 Å, so that form isn't a level layer. Its own record lists doubts.", "r²SCAN+rVV10": 2.53, "PBEsol": 2.49, "rev-vdW-DF2": 2.36}, {"member": "Mo", "note": "Its heaped form reaches 1.3 Å deeper than the flat one, into the surface or a hollow of it, and so isn't a mound on top. In HSE06+D3(BJ) a structure is from another search. Its own record lists doubts.", "r²SCAN+rVV10": 1.14, "PBEsol": 1.03, "rev-vdW-DF2": 1.1}, {"member": "Rh", "note": "Its heaped form reaches 2.3 Å deeper than the flat one, into the surface or a hollow of it, and so isn't a mound on top. Its own record lists doubts.", "r²SCAN+rVV10": 1.92, "PBEsol": 1.92, "rev-vdW-DF2": 1.87}, {"member": "Ru", "note": "Its own record lists doubts.", "r²SCAN+rVV10": 2.12, "PBEsol": 2.1, "rev-vdW-DF2": 2.02}, {"member": "W", "note": "Its flat form's atoms differ in height by 1.3 Å, so that form isn't a level layer. Its heaped form reaches 1.2 Å deeper than the flat one, into the surface or a hollow of it, and so isn't a mound on top. A reacted structure lies 3.7 eV lower in r²SCAN+rVV10. Its own record lists doubts.", "r²SCAN+rVV10": 1.75, "PBEsol": 1.6, "rev-vdW-DF2": 1.66}], "agreement": {"margin": 0.04, "all methods": {"on_each_member's_sign": {"agree": 7, "disagree": 0}, "on_each_pair's_order": {"agree": 19, "disagree": 0, "too_close_to_tell": 2}}, "PBEsol against r²SCAN+rVV10": {"on_each_member's_sign": {"agree": 7, "disagree": 0}, "on_each_pair's_order": {"agree": 19, "disagree": 0, "too_close_to_tell": 2}, "mean_difference": -0.0243, "mean_absolute_difference_as_percent_of_the_mean_size": 4.2, "mean_absolute_difference_in_changes_between_members_as_percent_of_their_mean_size": 15.9}, "rev-vdW-DF2 against r²SCAN+rVV10": {"on_each_member's_sign": {"agree": 7, "disagree": 0}, "on_each_pair's_order": {"agree": 20, "disagree": 0, "too_close_to_tell": 1}, "mean_difference": -0.0629, "mean_absolute_difference_as_percent_of_the_mean_size": 6.2, "mean_absolute_difference_in_changes_between_members_as_percent_of_their_mean_size": 15.7}}}]}